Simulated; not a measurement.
{"formula": "KCeCuTe3", "space_group": "Cmcm", "property": "effective masses", "method": {"name": "r²SCAN+rVV10 without spin–orbit coupling or phonons, as the bare bands' conductivity masses, averaged over each edge's carriers at 300 K", "program": "The DFT code and BoltzTraP2 26.3.1"}, "notes": ["A carrier's mass is the harmonic mean over directions.", "The distance to the next band is the least at one k-point, among the states within 0.1 eV of the edge.", "A density-of-states mass gives the effective density of states at 300 K, and can lie under the conductivity mass where a band isn't parabolic.", "Spin–orbit coupling on its heavy atoms can change the masses markedly.", "Values are capped at 50 mₑ. A heavier mass is only rough, and the interpolation's noise can make it far too light.", "Coordinates of k are in the reciprocal axes of the conventional cell.", "The remaining notes are on the crystal's structure and ground state.", "r²SCAN leaves the 4f electron of trivalent Ce at the Fermi level, which can make an insulator a metal. A partly filled 4f shell has several states in r²SCAN, and a calculation can end in one that is up to 0.1 eV per atom above the lowest.", "r²SCAN+rVV10 puts Cu's and Ag's filled d levels too high, so such a compound's gap is typically 0.6 to 1.1 eV too narrow, and can close."], "caution": "Some of these results are doubtful; see the notes after them.", "structure": {"cell": {"a": 4.361, "b": 15.228, "c": 11.458}, "sites": [["K", "4c", 0, 0.2529, 0.25], ["Ce", "4a", 0, 0, 0], ["Cu", "4c", 0, 0.5325, 0.25], ["Te", "4c", 0, 0.9318, 0.25], ["Te", "8f", 0, 0.3667, 0.566]], "relaxed_in": "r²SCAN+rVV10", "starting_structure": "a guess, made by putting other elements into another crystal's structure, and relaxing or resizing it with learned potentials"}, "values": {"electron_mass_mₑ": "over 50", "electron_masses_by_direction_mₑ": {"along a": 20, "along c": "over 50", "along b": "over 50"}, "electron_density_of_states_mass_mₑ": 26, "effective_density_of_conduction_states_at_300_K_per_cm3": 3.4e+21, "conduction_bottom_at": "zone-boundary point k = (0, 1, 0)", "distance_to_the_next_conduction_band_eV": 0.0, "hole_mass_mₑ": 1.4, "hole_masses_by_direction_mₑ": {"along a": 0.57, "along c": 2.7, "along b": 17}, "hole_density_of_states_mass_mₑ": 2.3, "effective_density_of_valence_states_at_300_K_per_cm3": 8.8e+19, "valence_top_at": "Γ", "distance_to_the_next_valence_band_eV": 0.03}, "ground_state": {"method": "r²SCAN+rVV10", "program": "dft", "energy_above_hull_meV_per_atom": 18, "magnetic_order": "none"}, "notes_on_the_results": {"notes": ["The conduction band comes within 0.02 eV of its bottom at Γ too.", "Electrons, whose edge lies at the zone-boundary point k = (0, 1, 0): 20.0 mₑ along a, 130 along c and 800 along b, with a harmonic mean of 51. Their band comes within 0.02 eV of that edge at Γ, where the gap counts as direct. Their density-of-states mass, with all bands and valleys, is 26.4 mₑ. At the edge's own wavevector, the next band lies 0.02 eV higher. Among the states within 0.1 eV of the edge, that vertical distance falls to zero.", "HSE06 puts the conduction bottom at zone-boundary point k = (0.5, 0.5, 0), so the electrons' masses may differ from these.", "The gap of these bands, 0.56 eV, is well under HSE06's with spin–orbit coupling, 0.96, so their edges may be other states than the real ones, or have other shapes.", "The conduction band may be cerium's 4f, which r²SCAN misplaces.", "The remaining notes are on the crystal's structure and ground state.", "Its Ce comes out tetravalent, with no moment, which is doubtful in a compound without N, O, F or Cl: in our tests Ce was trivalent in all 30 such compounds that had a gap and a measured structure, though most of their formulas ask for that. So the real crystal, if it exists, may have moments on Ce, and then a narrower gap or none, whatever the method's usual error."], "on_the_method": {"known_error": "We have no test on bands as narrow as its electrons', whose masses depend strongly on the functional, and whose real carriers often hop as small polarons."}}, "run_times": {"this_property": ["r²SCAN+rVV10 single point with band energies, 6 runs (12 atoms, 81 k-points): from 8 s (bands at 34 k-points) to 41 s (bands at 320 k-points) on 16 vCPUs (Intel Xeon), summing to 2.4 min.", "BoltzTraP2, band interpolation and Boltzmann transport (12 atoms, 20 bands, 596 irreducible k-points): 19 s on 4 vCPUs (AMD EPYC).", "Together these used 40 vCPU-minutes."]}}